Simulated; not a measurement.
{"reaction": "Ti(N(CH3)2)2Cl2 + Si2H6 → Ti(N(CH3)2)(SiH3)Cl2 + SiH3N(CH3)2", "what": "Silylation in the gas: N(CH3)2 on Ti changes places with SiH3 on the Si of Si2H6.", "about": "One reaction of two uncharged molecules in the gas. The first is a precursor for atomic layer or chemical vapour deposition, a fragment of one or the product of its earlier exchanges, and the other a co-reactant, etchant, by-product or radical that it may meet. Such reactions run where doses overlap, and are only analogues of those on a surface. The reaction was listed by rule, so the same pair may react faster in another way, and its molecules may never have been made. Each is taken as a monomer, though some, such as BH3 and many of Al's, dimerise. Formulas show which atoms are joined, and no multiple bonds.", "method": {"program": "PySCF 2.15.1, in Gaussian basis sets with density fitting. Elements beyond Kr have scalar-relativistic core potentials, and lighter ones no relativity.", "search": "The learned potential OrbMol-v2 searched each molecule's shapes, conformers and spins. It sought the path from random guesses with the bonds half made, and by drawing the free molecules together, and followed each saddle down on both sides. Isomers of one complex are taken to interconvert freely.", "structures": "The lowest few forms of each molecule and the lowest path's saddles were relaxed in ωB97X-D3(BJ), in def2-TZVP with def2-SVP on C and H. So were that path's intermediates, and the reactants' complex and the deepest one where the potential binds them by over 34 kJ/mol, in one whole spin. That functional also gave the harmonic vibrations (by finite differences), the dipoles, the Mayer bond orders and the Hirshfeld charges, whose free atoms are spherical, spin-restricted Hartree–Fock ones.", "energies": "Single points on those structures in def2-TZVPD, with no counterpoise correction. ωB97M-V is the main method, and each molecule has the spin that is lowest in it. Open shells are unrestricted, and so is a singlet saddle, pair's complex or molecule with a partly filled d shell, where ωB97X-D3(BJ) finds that lower. Those states were tested for stability only in that functional, from which the others start. The d⁰ molecules of Cr, Ru and Os were tested too, unless a doubt says otherwise, but are taken as open shells only where all four functionals prefer that by 8 kJ/mol or more, since exact exchange favours it. Other singlet molecules are restricted and untested. r²SCAN has no exact exchange, and usually puts barriers too low. Spin–orbit coupling is left out, but for the levels of free O, OH and halogen atoms, which are from separate first-order PBE0 runs in our DFT code.", "CCSD(T)": "On restricted Hartree–Fock orbitals with a frozen core, in def2-TZVPP, plus MP2's change on going to def2-QZVPP. It isn't extrapolated to a complete basis. Transition metals' outer s and p shells, and the d shells of Ga to Br and In to I, are correlated in these valence bases with no counterpoise correction, which overbinds their saddles and complexes (by up to 26 kJ/mol, or 39%, in a few tests in MP2).", "thermal_terms": "Ideal gases at 1 bar, of rigid rotors with unscaled harmonic vibrations, each in one conformer. The entropy of modes under about 100 cm⁻¹ is damped by Grimme's formula. All the methods share these terms.", "rates": "Transition-state theory from the free reactants over each saddle, with Eckart's tunnelling. That is in series with their meeting, as hard spheres 5 Å across, and with the products' parting, by detailed balance with such a meeting (or for a single product, with its falling apart at kT/h). They're forward rates, in the limit of high pressure, with any complex in a steady state. An error of 10 kJ/mol changes one eightfold at 300 °C. The shared entropies' error can be tenfold too, and isn't in the spread."}, "known_errors": ["Against measurements on small molecules, ωB97M-V missed three of our five marks. Its reaction enthalpies are off by 7 kJ/mol on average (8%) in 27 cases with no transition metal, which passed, and by 20 (24%) in 14 with one, which missed. Its 16 rates of abstraction are off threefold on average, which passed. Its 12 other rates are off twentyfold, and their changes between like cases by 106%, which missed. The worst are its only two of transition metals: Ti(NMe2)4 with NH3 is ten million times too slow, for no known reason, and Fe(CO)4 with H2, which changes spin, 20,000 times too fast. Its 20 activation energies are off by 7 kJ/mol (42%), which missed. In that order CCSD(T), which lacks that Ti case, is off by 6%, 16%, elevenfold, eightfold and 21%. Four more cases have no calculated rate. Nearly all the rates are of silanes and germanes, and none is of Mo, W, Ru, Rh or Ir, nor of an exchange between centres, a silylation, an addition to an oxo or a transfer of O.", "In 47 random cases with a rate, most of them small, a separate search from other random starts gave one over ten times higher in 1 (2%), by 300,000 times, and over ten times lower in 2.", "DFT refines only the potential's lowest saddle for a stage, unless that fails. "], "molecules": {"Ti(N(CH3)2)2Cl2": {"spin": "singlet", "reacting_bonds": ["Ti–N 1.84 Å, order 1.15"], "dipole_D": 4.69, "symmetry_number": 1}, "Si2H6": {"spin": "singlet", "reacting_bonds": ["Si–Si 2.33 Å, order 0.95"], "charges_e": ["Si +0.20"], "dipole_D": 0.0, "symmetry_number": 6}, "Ti(N(CH3)2)(SiH3)Cl2": {"spin": "singlet", "reacting_bonds": ["Ti–Si 2.51 Å, order 0.96"], "dipole_D": 4.06, "symmetry_number": 1}, "SiH3N(CH3)2": {"spin": "singlet", "reacting_bonds": ["Si–N 1.72 Å, order 1.11"], "charges_e": ["Si +0.34"], "dipole_D": 1.06, "symmetry_number": 1}}, "reaction_enthalpy_at_298_K_kJ_mol": {"ωB97M-V": 57.0, "PW6B95-D3(BJ)": 66.2, "PBE0-D3(BJ)": 70.8, "r²SCAN-D4": 79.3, "CCSD(T)": 72.0, "range": "22.3 kJ/mol, 32% of their mean size", "signs": "agree"}, "of_which_zero_point_kJ_mol": 2.3, "reaction_entropy_at_298_K_J_mol_K": 16.4, "ωB97M-V_reaction_free_energy_at_1_bar_kJ_mol": {"100 °C": 51.1, "200 °C": 49.7, "300 °C": 48.4, "400 °C": 47.2}, "paths": [{"whole_spin": "singlet", "tries": 160, "path": "The lowest found. A lower one may exist.", "stages": [{"imaginary_mode_cm-1": "196i", "enthalpy_over_the_free_reactants_at_298_K_kJ_mol": {"ωB97M-V": 100.1, "PW6B95-D3(BJ)": 82.1, "PBE0-D3(BJ)": 92.0, "r²SCAN-D4": 103.2, "range": "21.1 kJ/mol, 22% of their mean size", "signs": "agree"}, "of_which_zero_point_kJ_mol": 12.5, "entropy_at_298_K_J_mol_K": -217.1, "parting": ["Ti–N 2.11 Å, order 0.49", "Si–Si 2.46 Å, order 0.66"], "forming": ["Ti–Si 2.85 Å, order 0.41", "Si–N 1.93 Å, order 0.63"], "other_bonds_between_the_two": ["Ti–Si 2.68 Å, order 0.34"], "charge_on_the_first_reactants_atoms_e": 0.07, "structure_Å": "Ti 0.00 0.00 0.00; C 2.30 -0.63 1.50; H 1.48 -1.07 2.08; H 2.88 0.05 2.16; H 2.97 -1.45 1.18; N 1.80 0.09 0.34; C 2.84 0.67 -0.48; H 3.57 -0.11 -0.78; H 3.38 1.45 0.08; H 2.42 1.12 -1.39; C -0.03 1.44 2.72; H -0.70 2.01 3.39; H 0.54 2.16 2.11; H 0.70 0.89 3.35; N -0.79 0.51 1.89; C -1.40 -0.52 2.73; H -2.10 -1.13 2.14; H -1.96 -0.05 3.56; H -0.64 -1.20 3.15; Cl -0.13 0.36 -2.21; Cl -0.46 -2.18 0.14; Si -2.14 1.39 0.82; H -2.89 2.38 -0.06; H -2.32 0.13 0.01; H -3.01 1.52 2.04; Si -0.44 2.80 -0.26; H -1.01 3.22 -1.56; H 1.05 2.79 -0.33; H -0.75 3.85 0.76"}], "lowest_complexes_found": [{"what": "the products' complex", "enthalpy_over_the_free_reactants_at_298_K_kJ_mol": {"ωB97M-V": 4.4, "PW6B95-D3(BJ)": 16.9, "PBE0-D3(BJ)": 22.5, "r²SCAN-D4": 38.9, "range": "34.5 kJ/mol, 167% of their mean size", "signs": "agree"}, "entropy_at_298_K_J_mol_K": -177.3, "parting": ["Ti–N 2.36 Å, order 0.28", "Si–Si 5.39 Å, order 0.00"], "forming": ["Ti–Si 2.51 Å, order 0.99", "Si–N 1.78 Å, order 0.85"], "charge_on_the_first_reactants_atoms_e": 0.03}]}], "rates": {"°C": [100, 200, 300, 400], "log10_rate_constant_cm3_per_molecule_and_s": {"ωB97M-V": [-31.7, -28.5, -26.3, -24.8], "PW6B95-D3(BJ)": [-29.2, -26.5, -24.7, -23.4], "PBE0-D3(BJ)": [-30.6, -27.6, -25.6, -24.1], "r²SCAN-D4": [-32.1, -28.8, -26.6, -25.0], "range": [2.9, 2.3, 1.9, 1.6]}, "ωB97M-V_log10_chance_per_collision": [-22.2, -19.0, -16.9, -15.4], "ωB97M-V_limited_at_300_°C_by": "a saddle", "ωB97M-V_tunnelling_factor_at_the_highest_saddle": [1.0, 1.0, 1.0, 1.0]}, "run_times": ["search over shapes, conformers and spins, with the learned potential OrbMol-v2, 4 runs (8 to 21 atoms): 16 to 84 s each on 4 vCPUs (AMD EPYC, Intel Xeon).", "ωB97X-D3(BJ) relaxations and vibrations, and single points in four functionals, in PySCF, 2 runs (16 to 21 atoms): 959 to 2,539 s each on 8 vCPUs (AMD EPYC).", "ωB97X-D3(BJ) relaxations and vibrations, and single points in four functionals, in PySCF, 2 runs (8 to 13 atoms): 60 to 245 s each on 4 vCPUs (AMD EPYC).", "search for a reaction's path, with the learned potential OrbMol-v2, 2 runs (29 atoms): 1,820 to 1,932 s each on 16 vCPUs (AMD EPYC).", "ωB97X-D3(BJ) saddle search and vibrations, and single points in four functionals, in PySCF (29 atoms): 4,820 s on 16 vCPUs (AMD EPYC).", "ωB97X-D3(BJ) relaxation of a complex, its vibrations, and single points in four functionals, in PySCF (29 atoms): 5,358 s on 16 vCPUs (AMD EPYC).", "CCSD(T) in a triple-zeta basis, and MP2 in that and a quadruple-zeta one, in PySCF, 2 runs (16 to 21 atoms): 2,567 to 10,412 s each on 32 vCPUs (AMD EPYC).", "CCSD(T) in a triple-zeta basis, and MP2 in that and a quadruple-zeta one, in PySCF (8 atoms): 59 s on 4 vCPUs (AMD EPYC).", "CCSD(T) in a triple-zeta basis, and MP2 in that and a quadruple-zeta one, in PySCF (13 atoms): 349 s on 8 vCPUs (AMD EPYC)."]}